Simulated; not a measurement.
{"series": "Adsorption of the compounds MCl4 on Si(100)-(2×1), with one H on each dimer atom", "what_changes": "the central atom M", "about": "These values are gathered from the members' own records, and the series may have further members that aren't given here. A pair of members is compared in the methods that have both. The methods disagree on it if two put it in opposite orders, each by more than any stated margin, and it's otherwise too close to tell if one is within that margin. Signs are counted likewise. A percentage is null where the mean size is within the margin. Agreement between methods doesn't show that they're right.", "quantities": [{"quantity": "adsorption energy, in eV", "methods_and_checks": ["Plane-wave PAW DFT, with one adsorbate in a periodic slab's cell. A learned potential proposed the poses, r²SCAN+rVV10 relaxed the best, and the other functionals took its lowest structure, which they relaxed again on metals and left as it was elsewhere, so another form may be lower in them. Each value is for the lowest structure found in which the adsorbate stays whole, counted from the clean slab and the free adsorbate, and is negative for binding. A member that reacted in every start, or in effect in its lowest structure, is missing. Reactions weren't searched for and no barrier was calculated, so a member with no remark on a lower product may be only metastable too. Members can also differ in their cell, as each one's coverage shows, and unlike surfaces in their slab's thickness and in how fully they're ended."], "members": [{"member": "SiCl4", "note": "0.8 per nm²; no bond to the surface; its class is unchecked against measurements", "r²SCAN+rVV10": -0.3, "rev-vdW-DF2": -0.3, "RPBE-D3": -0.29, "HSE06-D3": -0.46, "ωB97M-V": -0.4}, {"member": "GeCl4", "note": "0.8 per nm²; no bond to the surface; the search also met a lower product of a reaction, at -0.79 eV in r²SCAN+rVV10; its class is unchecked against measurements", "r²SCAN+rVV10": -0.33, "rev-vdW-DF2": -0.32, "RPBE-D3": -0.31, "HSE06-D3": -0.49, "ωB97M-V": -0.44}, {"member": "ZrCl4", "note": "0.8 per nm²; Zr bonded to the surface's H at 2.34 Å; its class is unchecked against measurements", "r²SCAN+rVV10": -0.47, "rev-vdW-DF2": -0.44, "RPBE-D3": -0.44, "HSE06-D3": -0.71, "ωB97M-V": -0.59}, {"member": "SnCl4", "note": "0.8 per nm²; no bond to the surface; the search also met a lower product of a reaction, at -1.14 eV in r²SCAN+rVV10; its class is unchecked against measurements", "r²SCAN+rVV10": -0.38, "rev-vdW-DF2": -0.36, "RPBE-D3": -0.34, "HSE06-D3": -0.57, "ωB97M-V": -0.51}, {"member": "HfCl4", "note": "0.8 per nm²; Hf bonded to the surface's H at 2.32 Å; its class is unchecked against measurements", "r²SCAN+rVV10": -0.46, "rev-vdW-DF2": -0.43, "RPBE-D3": -0.43, "HSE06-D3": -0.69, "ωB97M-V": -0.58}], "agreement": {"margin": 0.05, "all methods": {"on_each_member's_sign": {"agree": 5, "disagree": 0}, "on_each_pair's_order": {"agree": 6, "disagree": 0, "too_close_to_tell": 4}}, "rev-vdW-DF2 against r²SCAN+rVV10": {"on_each_member's_sign": {"agree": 5, "disagree": 0}, "on_each_pair's_order": {"agree": 7, "disagree": 0, "too_close_to_tell": 3}, "mean_difference": 0.018, "mean_absolute_difference_as_percent_of_the_mean_size": 4.6, "mean_absolute_difference_in_changes_between_members_as_percent_of_their_mean_size": 17.0}, "RPBE-D3 against r²SCAN+rVV10": {"on_each_member's_sign": {"agree": 5, "disagree": 0}, "on_each_pair's_order": {"agree": 6, "disagree": 0, "too_close_to_tell": 4}, "mean_difference": 0.026, "mean_absolute_difference_as_percent_of_the_mean_size": 6.7, "mean_absolute_difference_in_changes_between_members_as_percent_of_their_mean_size": 14.9}, "HSE06-D3 against r²SCAN+rVV10": {"on_each_member's_sign": {"agree": 5, "disagree": 0}, "on_each_pair's_order": {"agree": 7, "disagree": 0, "too_close_to_tell": 3}, "mean_difference": -0.196, "mean_absolute_difference_as_percent_of_the_mean_size": 50.5, "mean_absolute_difference_in_changes_between_members_as_percent_of_their_mean_size": 48.9}, "ωB97M-V against r²SCAN+rVV10": {"on_each_member's_sign": {"agree": 5, "disagree": 0}, "on_each_pair's_order": {"agree": 7, "disagree": 0, "too_close_to_tell": 3}, "mean_difference": -0.116, "mean_absolute_difference_as_percent_of_the_mean_size": 29.9, "mean_absolute_difference_in_changes_between_members_as_percent_of_their_mean_size": 14.9}}}]}